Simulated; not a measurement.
{"formula": "Ca5Ni6Ge6", "space_group": "Im-3m", "property": "plasma frequency and Fermi velocity", "method": {"name": "r²SCAN", "program": "The DFT code and BoltzTraP2 26.3.1", "known_error": "In our tests on 28 metals, its plasma frequencies missed the measured ones by 13% in the median and were mostly too high, most of all in the magnets Fe and FeSn, at 1.7 and 2.6 times the measured."}, "notes": ["BoltzTraP2 interpolated the bands from 84 irreducible k-points. The sums over the Fermi surface are at 300 K, without spin–orbit coupling. The plasma frequency is Drude's, unscreened. All electrons are taken to have one mean free path λ, which isn't calculated. Correlations that make electrons heavier are left out."], "structure": {"cell": {"a": 8.452}, "sites": [["Ca", "2a", 0, 0, 0], ["Ca", "8c", 0.25, 0.25, 0.25], ["Ni", "12d", 0.25, 0, 0.5], ["Ge", "12e", 0.3524, 0, 0]], "relaxed_in": "r²SCAN", "starting_structure": "a guess, made by putting other elements into another crystal's structure, and relaxing or resizing it with learned potentials"}, "values": {"plasma_frequency_eV": 3.57, "rms_fermi_velocity_1e5_m_per_s": 4.93, "resistivity_times_mean_free_path_1e-16_ohm_m2": 20.2}, "ground_state": {"method": "r²SCAN", "program": "dft", "energy_above_hull_meV_per_atom": 31, "magnetic_order": "none"}, "notes_on_the_results": {"notes": ["On their own k-mesh, these sums have 0.36 states per eV and atom at the Fermi level."]}, "run_times": {"this_property": ["r²SCAN single point with band energies (17 atoms, 6×6×6 k-mesh, bands at 20 k-points): 23 s on 4 vCPUs (AMD EPYC).", "r²SCAN single point with band energies, 4 runs (17 atoms, 6×6×6 k-mesh): from 11 s (bands at 35 k-points) to 35 s (bands at 320 k-points) on 16 vCPUs, summing to 90 s.", "BoltzTraP2, band interpolation and Boltzmann transport, 3 runs (17 atoms, 4 bands): from 3 s (20 irreducible k-points) to 3 s (84 irreducible k-points) on 4 vCPUs (AMD EPYC), summing to 9 s.", "Together these used 26 vCPU-minutes."]}}